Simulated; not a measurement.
{"series": "The size of Mn on a site of B in crystals with a gap, at the charge -1", "what_changes": "the host", "about": "These values are gathered from the members' own records, and the series may have further members that aren't given here. A pair of members is compared in the methods that have both. The methods disagree on it if two put it in opposite orders, each by more than any stated margin, and it's otherwise too close to tell if one is within that margin. Signs are counted likewise. A percentage is null where the mean size is within the margin. Agreement between methods doesn't show that they're right.", "quantities": [{"quantity": "the relaxation volume with the Fermi level tied to the valence band's edge, in Å³", "methods_and_checks": ["Plane-wave PAW DFT, from supercells' stresses, with each method on its own lattice. Against measurements, and as a share of their mean size, HSE06 missed the volumes of 12 dopants in Si, Ge, GaAs and diamond by 20% on average, the pressure shifts of 16 levels in Si, Ge, GaAs and InP by 19%, and the traceless dipoles of 6 defects in Si and diamond by 26%, with every clear sign right. Most of those levels' shifts are largely the band's own. No other host was checked, and so no oxide or nitride."], "members": [{"member": "zinc-blende BAs", "HSE06": 18.0, "DD-r²SCAN": 17.8, "r²SCAN": 17.3}, {"member": "zinc-blende BN", "HSE06": 11.7, "DD-r²SCAN": 11.9, "r²SCAN": 11.7}], "agreement": {"margin": 0.7, "all methods": {"on_each_member's_sign": {"agree": 2, "disagree": 0}, "on_each_pair's_order": {"agree": 1, "disagree": 0}}, "DD-r²SCAN against HSE06": {"on_each_member's_sign": {"agree": 2, "disagree": 0}, "on_each_pair's_order": {"agree": 1, "disagree": 0}, "mean_difference": 0.0, "mean_absolute_difference_as_percent_of_the_mean_size": 1.3, "mean_absolute_difference_in_changes_between_members_as_percent_of_their_mean_size": 6.3}, "r²SCAN against HSE06": {"on_each_member's_sign": {"agree": 2, "disagree": 0}, "on_each_pair's_order": {"agree": 1, "disagree": 0}, "mean_difference": -0.35, "mean_absolute_difference_as_percent_of_the_mean_size": 2.4, "mean_absolute_difference_in_changes_between_members_as_percent_of_their_mean_size": 11.1}}}]}